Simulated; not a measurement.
{"property": "local vibrational modes of a defect", "host": "4H-SiC", "formula": "SiC", "defect": "As on a site of Si paired with S on a site of C", "symbol": "As_Si–S_C", "charge": "+1", "space_group_of_the_host": "P6_3mc", "series": ["Local modes of S on a site of C paired with another defect, in 4H-SiC", "Local modes of As_Si–S_C in 4H-SiC, by charge", "Local modes of As_Si–S_C(+1) across hosts"], "method": "Every value is calculated by DFT, and not measured, in the plane-wave PAW program VASP 6.6.1, and is in the meta-GGA r²SCAN unless it's under another method's name. The cell has 96 sites, on the lattice of r²SCAN in our DFT code, with one mean-value k-point, a cutoff of 500 eV and the PAW files As_GW, C_GW_new, S_GW and Si. Its charge has a uniform background, and its forces no correction for that. Each run began with a rough one in PBEsol, from neutral atoms, whose mismatch in charge can set off a BRMIX warning there. The form and spin that it starts from were the lowest at this charge in HSE06, in a search of many sites, shapes and spins in our DFT code, on an earlier build, in which this charge is stable for some Fermi levels. That leaves out states whose carrier spreads into the host's bands. Such a search misses a lower form in about 4% of cases. r²SCAN relaxed that start, and moved the light atom (S#1) by ±0.02 Å along three axes. The other force constants began as the perfect supercell's in r²SCAN, with guessed springs for new bonds. Those that a local mode needs were then calculated, by further moves along it, until at least 95% of it lay along calculated moves. That analysis is by our own code. To compare methods, the screened hybrid HSE06 and the GGAs PBEsol and RPBE were each set to relax the defect in that cell, and to move one light atom there along its stiffest axis. All keep that one lattice. Each method's own would change its values. There is no dispersion term, spin–orbit coupling, temperature or zero-point expansion of the lattice.", "lab_check": "For modes of heavier atoms, r²SCAN passed a check against 45 measured lines in semiconductors, with none in an oxide. It found no mode for one. Its harmonic values of the rest were 2.0% off on average and 9% at worst, and its changes between defects in one host were 8% off, with the right sign in 269 of the 270 that were over 3%. HSE06 was about 2% off, and PBEsol and RPBE 3 to 4% too low. Over both H and heavier atoms, 45 isotope shifts were 4.6% off. Most of the measured lines were read in abstracts, reviews and tables, and no mode in a gap of the host's bands was among them.", "known_error": "In 95 defects in oxides, nitrides and other crystals with wide gaps, a cell of about twice this size changed local modes by 0.5% on average and 2.6% at most, but for one that relaxed otherwise. A 2×2×2 k-mesh changed those of about 120 defects by 0.2% on average and 3% at most. Harder PAW files at 950 eV changed 115 defects' modes by 0.5% on average and 7% at most. Moving every atom changed three defects' by at most 0.2%. A mode near a band's edge can count as local in one cell and not in another, and one can be missed if it's weakly localised, above all in a gap, or if it lies mostly on a displaced neighbour. Under 1,000 cm⁻¹ HSE06's values, which come from its forces, are now and then rough. ", "definitions": "A local mode here lies outside the perfect crystal's phonon bands (over 1% above their top, or in a gap and 2.5% clear of them), and has at least 30% of its kinetic energy on the light atoms and their neighbours. The defect's other atoms may have modes of their own, which are given apart, and only where they were calculated and lie over 2% above the bands. The point group is that of the atoms within about 3 Å of the defect, to 0.05 Å. Modes that it makes degenerate are given as one, at their mean, since the cell's shape and its k-points can split them, and can lower the point group too. Wavenumbers are harmonic unless they're called anharmonic, and are for each element's commonest isotope. Whether a mode shows in infrared absorption or Raman scattering isn't calculated. A light atom's force constants and own wavenumbers are with every other atom held, along its three principal axes, and aren't lines of a spectrum. Its quartiles are those of the wavenumbers among which its kinetic energy along that axis is shared once all atoms move. Inside the host's bands these are rough, since they rest mostly on the perfect crystal's force constants, and are no sharp lines. A small v is a vacancy.", "structure_in_r²SCAN": {"shape": "One As lies 0.80 Å from a 4-fold site of Si, with 3 C at 1.92 Å, 3 Si at 2.51 to 2.52 Å and 1 S at 2.65 Å. One S lies on a 4-fold site of C, with 3 Si at 2.14 Å and 1 As at 2.65 Å. Those two atoms are 2.65 Å apart.", "point_group": "C3v", "atoms_Å": {"S#1": "0.000 0.000 0.000", "Si#2": "-0.001 2.003 0.748", "Si#3": "1.737 -0.998 0.754", "Si#4": "-1.738 -0.997 0.754", "As#5": "-0.004 0.009 -2.654"}, "largest_force_left_eV/Å": 0.008}, "electrons_in_r²SCAN": {"net_spin_μB": 0, "least_gap_within_one_spin_at_the_k_point_eV": 1.49, "energies_of_other_net_spins_above_it_unrelaxed_eV": {"2 μB": 1.59}}, "top_of_the_host's_phonon_bands_in_r²SCAN": "956 cm⁻¹, from the force constants of a perfect cell of 160 sites. Those lack the long-range field of the longest longitudinal optical waves, which may lie higher, or in a gap. Without that field a gap among the optical bands can also close, and a mode in it then isn't listed.", "local_modes": "In r²SCAN none was found about S#1, whose motion is shared among the host's own modes, or only weakly localised.", "light_atoms_in_r²SCAN": [{"atom": "S#1", "neighbours_Å": {"Si#2": 2.138, "Si#3": 2.14, "Si#4": 2.141, "As#5": 2.654}, "principal_axes": [{"axis": "-0.18 -0.98 -0.01", "force_constant_eV/Å²": 21.2, "own_wavenumber_cm⁻¹": 424, "quartiles_cm⁻¹": [260, 400, 550]}, {"axis": "-0.98 0.18 -0.01", "force_constant_eV/Å²": 21.0, "own_wavenumber_cm⁻¹": 422, "quartiles_cm⁻¹": [270, 380, 550]}, {"axis": "-0.01 -0.01 1.00", "force_constant_eV/Å²": 14.2, "own_wavenumber_cm⁻¹": 348, "quartiles_cm⁻¹": [300, 310, 350]}]}], "own_wavenumber_of_S#1_along_its_stiffest_axis": {"by_method_cm⁻¹": {"r²SCAN": 424, "HSE06": 425, "PBEsol": 408, "RPBE": 415}, "methods'_range_as_%_of_their_mean": 3.9}, "bonds_by_method_Å": {"mean from S#1 to Si#2, Si#3 and Si#4": {"r²SCAN": 2.14, "HSE06": 2.141, "PBEsol": 2.149, "RPBE": 2.148}}, "host_crystal": {"primitive_cell_Å": ["3.0779 0.0000 0.0000", "-1.5390 2.6655 0.0000", "0.0000 0.0000 10.0772"], "supercell_matrices": {"96 sites": [[4, 2, 0], [-2, 2, 0], [1, 2, 1]]}}, "run_times": ["r²SCAN relaxation, force constants and local modes, in VASP, in the small cell (96 atoms): 541 s on 16 vCPUs (AMD EPYC).", "HSE06 relaxation and displacements, in VASP, in the small cell (96 atoms): 566 s on 32 vCPUs (AMD EPYC).", "PBEsol relaxation and displacements, in VASP, in the small cell (96 atoms): 179 s on 16 vCPUs (AMD EPYC).", "RPBE relaxation and displacements, in VASP, in the small cell (96 atoms): 348 s on 16 vCPUs (AMD EPYC).", "r²SCAN single point at another spin, in VASP, in the small cell (96 atoms): 100 s on 16 vCPUs (Intel Xeon)."]}